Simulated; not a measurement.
{"material": "amorphous Al₅₇Si₃₅Ti₈ oxide", "family": "silicate, aluminate and oxynitride glasses", "design": {"Al": 57, "Mg": 0, "Sr": 0, "La": 0, "Y": 0, "Sc": 0, "Ta": 0, "Ti": 8, "nitrogen": 0}, "nominal_atomic_percent": {"Al": 20.99, "Si": 12.89, "Ti": 2.95, "O": 63.17}, "method": "One small cell of this glass, which a learned potential quenched from the melt. r²SCAN in the DFT code relaxed the atoms without spin, in a cell whose volume the potential had set, and HSE06 was run on the result. A gap lies between a cell's highest filled and lowest empty levels at Γ, so tail and defect states count. The formation energy is from the elements' crystals and O₂ and N₂ molecules, with no correction. The quench is many orders of magnitude faster than any real melt's, and the glass has no hydrogen or pores, so a deposited film may be denser or lighter. This composition may crystallise or unmix when it is really melted.", "check_against_measurements": "None of these values has been checked against measurements.", "atoms_in_the_cell": {"Al": 16, "O": 50, "Si": 10, "Ti": 3}, "shows_crystalline_order": false, "formation_energy_ev_per_atom": -3.041, "r2scan_gap_ev": 2.68, "hse06_gap_ev": 4.017, "relaxation": {"converged": true, "steps": 10, "energy_change_ev": -0.175, "largest_force_left_ev_per_angstrom": 0.037}, "structure_from_the_learned_potential": {"cubic_cell_side_angstrom": 10.116, "positions_angstrom": {"Al": [[9.189, 3.781, 9.336], [8.222, 8.574, 5.95], [3.234, 2.16, 6.83], [2.917, 6.506, 7.269], [3.93, 2.173, 0.185], [3.942, 9.722, 2.175], [6.64, 3.631, 0.393], [1.129, 8.29, 4.21], [8.252, 6.675, 8.554], [2.183, 3.672, 8.863], [6.309, 0.723, 9.321], [0.661, 3.806, 4.461], [7.365, 2.983, 7.555], [6.095, 0.512, 6.305], [1.467, 4.19, 1.276], [0.935, 6.535, 9.097]], "O": [[1.54, 2.999, 7.292], [3.375, 0.606, 0.757], [4.879, 4.847, 3.887], [7.25, 1.189, 5.174], [7.486, 3.643, 5.992], [1.616, 6.897, 3.312], [0.248, 9.633, 0.666], [9.165, 9.913, 6.949], [7.256, 8.64, 4.498], [2.349, 3.89, 4.152], [1.98, 8.041, 9.22], [6.565, 8.98, 6.918], [0.294, 3.61, 2.588], [3.502, 2.388, 8.598], [7.964, 0.317, 9.636], [1.04, 6.774, 7.167], [7.976, 3.152, 3.431], [6.642, 7.158, 8.838], [9.496, 5.489, 9.024], [8.209, 8.798, 2.089], [9.093, 2.538, 7.992], [0.966, 0.516, 8.562], [5.881, 4.678, 1.44], [2.99, 3.516, 0.741], [2.442, 8.726, 5.282], [5.603, 9.303, 2.377], [8.475, 6.858, 6.788], [0.72, 3.492, 9.932], [7.261, 4.062, 8.917], [9.103, 1.229, 2.115], [4.329, 0.537, 6.153], [8.381, 3.393, 0.855], [3.288, 5.732, 5.802], [10.048, 5.151, 5.265], [2.748, 8.491, 1.561], [2.008, 1.106, 5.901], [4.286, 7.522, 7.624], [4.189, 3.255, 5.916], [3.874, 6.243, 1.95], [5.272, 9.475, 9.122], [9.836, 7.851, 5.166], [2.394, 5.401, 8.622], [9.437, 7.899, 9.077], [9.742, 2.421, 5.191], [0.449, 9.546, 3.252], [1.441, 6.002, 0.921], [5.718, 2.098, 0.24], [6.368, 6.851, 2.774], [6.352, 1.559, 7.733], [3.417, 0.389, 3.625]], "Si": [[9.96, 6.498, 6.096], [5.281, 5.659, 2.541], [3.681, 4.448, 4.942], [5.624, 8.208, 8.148], [9.51, 9.775, 2.088], [8.987, 2.801, 2.243], [2.425, 6.911, 1.943], [8.056, 2.571, 4.955], [6.839, 8.415, 2.963], [3.074, 0.067, 5.148]], "Ti": [[1.972, 9.567, 10.034], [0.353, 1.558, 6.995], [9.385, 9.704, 8.867]]}}, "structure_relaxed_by_dft": {"cubic_cell_side_angstrom": 10.116, "positions_angstrom": {"Al": [[9.189, 3.762, 9.344], [8.172, 8.504, 5.934], [3.357, 2.134, 6.824], [2.898, 6.5, 7.245], [3.949, 2.165, 0.191], [3.941, 9.737, 2.181], [6.638, 3.606, 0.401], [1.116, 8.3, 4.232], [8.224, 6.665, 8.553], [2.236, 3.704, 8.941], [6.341, 0.695, 9.308], [0.681, 3.812, 4.449], [7.361, 2.978, 7.543], [6.126, 0.479, 6.286], [1.482, 4.191, 1.309], [0.892, 6.546, 9.091]], "O": [[1.545, 3.057, 7.346], [3.364, 0.628, 0.781], [4.879, 4.877, 3.883], [7.284, 1.182, 5.179], [7.476, 3.651, 5.987], [1.676, 6.928, 3.347], [0.259, 9.605, 0.684], [9.085, 9.77, 6.961], [7.235, 8.629, 4.47], [2.365, 3.899, 4.085], [1.936, 8.065, 9.253], [6.518, 8.942, 6.897], [0.286, 3.608, 2.592], [3.523, 2.402, 8.597], [8.004, 0.312, 9.581], [1.022, 6.804, 7.178], [7.967, 3.145, 3.439], [6.609, 7.135, 8.827], [9.472, 5.467, 9.012], [8.197, 8.813, 2.067], [9.099, 2.554, 7.972], [0.943, 0.562, 8.539], [5.848, 4.643, 1.436], [3.002, 3.54, 0.694], [2.399, 8.777, 5.321], [5.586, 9.272, 2.369], [8.46, 6.806, 6.784], [0.725, 3.508, 9.953], [7.259, 4.032, 8.926], [9.125, 1.225, 2.114], [4.345, 0.558, 6.151], [8.378, 3.374, 0.863], [3.213, 5.737, 5.765], [10.112, 5.138, 5.302], [2.718, 8.518, 1.555], [2.055, 1.186, 5.91], [4.241, 7.534, 7.626], [4.185, 3.307, 5.908], [3.906, 6.294, 1.948], [5.279, 9.467, 9.119], [9.805, 7.807, 5.132], [2.382, 5.426, 8.629], [9.43, 7.858, 9.099], [9.755, 2.439, 5.193], [0.433, 9.546, 3.267], [1.46, 5.996, 0.96], [5.733, 2.064, 0.24], [6.413, 6.826, 2.74], [6.361, 1.543, 7.719], [3.424, 0.397, 3.636]], "Si": [[9.954, 6.495, 6.096], [5.292, 5.667, 2.532], [3.672, 4.475, 4.911], [5.595, 8.194, 8.141], [9.506, 9.764, 2.098], [8.985, 2.791, 2.253], [2.438, 6.925, 1.957], [8.063, 2.574, 4.963], [6.834, 8.4, 2.933], [3.065, 0.097, 5.159]], "Ti": [[1.95, 9.556, 10.098], [0.444, 1.691, 7.037], [9.386, 9.658, 8.778]]}}, "run_times": ["a learned potential's quench at 7 K/ps in LAMMPS, 4 melts to a run, 4 runs (399 to 402 atoms): 3,644 to 6,114 s each on 4 vCPUs (AMD EPYC).", "a learned potential's quench of 6 small cells in LAMMPS (79 atoms): 230 s on 4 vCPUs (AMD EPYC).", "r²SCAN relaxation, 6 runs (76 to 84 atoms): 15 to 84 s each on 16 vCPUs (AMD EPYC, Intel Xeon).", "r²SCAN single point, 6 runs (76 to 84 atoms): 7 to 9 s each on 16 vCPUs (AMD EPYC, Intel Xeon).", "HSE06 single point, 6 runs (76 to 84 atoms): 18 to 36 s each on 16 vCPUs (Intel Xeon)."]}